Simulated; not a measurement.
{"formula": "BaZrSi2O7", "space_group": "P2_1/c", "property": "surface energy and band edges", "of": {"face": "(0 0 1)", "termination": "half a plane of Zr, with Ba at 0.51 Å, O at 0.94 Å, 4 O at 1.22 Å, O at 1.53 Å, O at 1.87 Å, 2 Si at 1.98 Å, 2 Si at 2.80 Å, O at 2.91 Å, O at 3.26 Å, 4 O at 3.56 Å, O at 3.84 Å, Ba at 4.27 Å and 2 Zr at 4.74 Å beneath it as cut"}, "method": {"name": "r²SCAN on a slab", "program": "dft"}, "notes": ["The cut leaves half of one plane on each side, and a face that ends in a whole plane can have very different values.", "The cut breaks 9.1 Ba–O (2.72 to 2.76 Å) and 9.1 Zr–O (2.07 to 2.20 Å) bonds per nm², for the two new faces together.", "The slab is bare and stoichiometric. A learned potential (PET-OMat) chose its cut and starting positions, from which r²SCAN relaxed it, with its middle held.", "The remaining notes are on the crystal's structure and ground state.", "The gap in r²SCAN is typically 20 to 30% too narrow, by our tests."], "caution": "Some of these results are doubtful; see the notes after them.", "values": {"surface_energy_J_per_m2": null, "ionisation_energy_eV": null, "electron_affinity_eV": null}, "structure": {"cell": {"a": 7.942, "b": 8.282, "c": 10.142, "beta": 111.84}, "sites": [["Ba", "4e", 0.2199, 0.0251, 0.1995], ["Zr", "4e", 0.2432, 0.0131, 0.7539], ["Si", "4e", 0.1752, 0.7114, 0.9589], ["Si", "4e", 0.4452, 0.2448, 0.5454], ["O", "4e", 0.0191, 0.6014, 0.8463], ["O", "4e", 0.1443, 0.5996, 0.4082], ["O", "4e", 0.1879, 0.6946, 0.1209], ["O", "4e", 0.3134, 0.2216, 0.8833], ["O", "4e", 0.3441, 0.1358, 0.6258], ["O", "4e", 0.3673, 0.6504, 0.9451], ["O", "4e", 0.4934, 0.5877, 0.3671]], "relaxed_in": "r²SCAN", "starting_structure": "a guess, made by putting other elements into another crystal's structure, and relaxing or resizing it with learned potentials", "slab": {"atoms": 88, "thickness_A": 18.8, "surface_cell": {"a": 7.94, "b": 8.28, "gamma": 90.0}}}, "ground_state": {"method": "r²SCAN", "program": "dft", "energy_above_hull_meV_per_atom": 0, "magnetic_order": "none"}, "notes_on_the_results": {"notes": ["More than 3.5 Å below the face, neighbouring atoms move 0.8 Å against each other as the slab relaxes, so it may no longer be a piece of this crystal. So its figures are unreliable, and none is given as a value."], "on_the_method": {"known_error": "None applies, since it gives no value."}}, "run_times": {"this_property": ["The learned potential PET-OMat, first guess at the structure, which DFT may not use (44 atoms): 13 s on 4 vCPUs (AMD EPYC).", "The learned potential PET-OMat, screening and relaxations of candidate slabs, 4 runs: from 3.1 min (at most 128 atoms, 1 face) to 18 min (at most 200 atoms, 8 faces) on 16 vCPUs, summing to 32 min.", "r²SCAN relaxation in a fixed cell, 7 runs (cell with vacuum): from 34 s (88 atoms, 4 k-points, 7 steps) to 2.8 min (132 atoms, 6 k-points, 8 steps) on 16 vCPUs, summing to 8.4 min.", "r²SCAN single point, 12 runs: from 6 s (44 atoms, 3×3×3 k-mesh) to 51 s (88 atoms, 4 k-points, cell with vacuum) on 16 vCPUs, summing to 5.9 min.", "r²SCAN single point with band energies, 4 runs: from 9 s (44 atoms, 18 k-points, bands at 1 k-point) to 2.5 min (132 atoms, 9 k-points, bands at 20 k-points, cell with vacuum) on 16 vCPUs (AMD EPYC), summing to 5.8 min.", "r²SCAN single point with band energies (44 atoms, 12 k-points, bands at 1 k-point): 18 s on 4 vCPUs (AMD EPYC).", "HSE06 single point with band energies (44 atoms, 12 k-points, bands at 2 k-points): 28 s on 16 vCPUs (AMD EPYC).", "HSE06 single point, 2 runs (88 atoms, 4 k-points, cell with vacuum): 98 s to 2.8 min each on 16 vCPUs.", "Together these used 15 vCPU-hours.", "These runs were for 4 cuts of its faces together."]}}